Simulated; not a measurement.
{"formula": "Ba2Pt3CuSi4", "space_group": "P-4m2", "property": "plasma frequency and Fermi velocity", "method": {"name": "r²SCAN", "program": "The DFT code and BoltzTraP2 26.3.1", "known_error": "In our tests on 28 metals, its plasma frequencies missed the measured ones by 13% in the median and were mostly too high, most of all in the magnets Fe and FeSn, at 1.7 and 2.6 times the measured."}, "notes": ["BoltzTraP2 interpolated the bands from 115 irreducible k-points. The sums over the Fermi surface are at 300 K, without spin–orbit coupling. The plasma frequency is Drude's, unscreened. All electrons are taken to have one mean free path λ, which isn't calculated. Correlations that make electrons heavier are left out."], "structure": {"cell": {"a": 4.394, "c": 10.125}, "sites": [["Ba", "2g", 0, 0.5, 0.2508], ["Pt", "1a", 0, 0, 0], ["Pt", "2g", 0, 0.5, 0.6149], ["Cu", "1b", 0.5, 0.5, 0], ["Si", "1c", 0.5, 0.5, 0.5], ["Si", "1d", 0, 0, 0.5], ["Si", "2g", 0, 0.5, 0.882]], "relaxed_in": "r²SCAN", "starting_structure": "a guess, made by putting other elements into a known structure and scaling its cell"}, "values": {"plasma_frequency_eV": 4.32, "rms_fermi_velocity_1e5_m_per_s": 5.14, "resistivity_times_mean_free_path_1e-16_ohm_m2": 14.6, "lowest_plasma_frequency_eV": 3.12, "highest_plasma_frequency_eV": 4.81, "resistivity_times_mean_free_path_along_best_axis_1e-16_ohm_m2": 11.4, "resistivity_times_mean_free_path_along_worst_axis_1e-16_ohm_m2": 33.0}, "ground_state": {"method": "r²SCAN", "program": "dft", "energy_above_hull_meV_per_atom": 142, "magnetic_order": "none"}, "notes_on_the_results": {"notes": ["The plasma frequency is 4.81 eV in the ab plane and 3.12 along c, with a root mean square of 4.32. On their own k-mesh, these sums have 0.53 states per eV and atom at the Fermi level.", "The resistivity times λ is 11.4 × 10⁻¹⁶ Ω m² in the ab plane and 33.0 along c, with a harmonic mean of 14.6."]}, "run_times": {"this_property": ["r²SCAN single point with band energies (10 atoms, 256 k-points, bands at 50 k-points): 27 s on 4 vCPUs (AMD EPYC).", "r²SCAN single point with band energies, 2 runs (10 atoms, 256 k-points): 13 s (bands at 115 k-points) and 23 s (bands at 320 k-points) on 16 vCPUs (AMD EPYC).", "BoltzTraP2, band interpolation and Boltzmann transport, 2 runs (10 atoms): 4 s (7 bands, 50 irreducible k-points) and 5 s (8 bands, 115 irreducible k-points) on 4 vCPUs (AMD EPYC).", "Together these used 12 vCPU-minutes."]}}